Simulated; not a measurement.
{"material": "I4/mcm TlInTe₂(211) on I4₁/a BaAu₂O₄(101)", "family": "junctions of semiconductors and insulators", "design": {"substrate": "BaAu2O4", "film": "TlInTe2", "fit": 1}, "method": "One abrupt interface between two stoichiometric slabs in vacuum, at 0 K, with the film strained to the substrate. Indices are on the axes of each space group's standard setting. Each crystal was relaxed beforehand in r²SCAN+rVV10 in VASP. The learned potential PET-MAD ranked its faces and endings, and with D3 chose the arrangement, and but for magnetic metals and some other magnets set the film's thinning and inner displacements and each slab's far face, which DFT holds as they are. r²SCAN+rVV10 in our DFT code (PAW, 480 eV, dipole correction) relaxed up to 6 Å on each side of the interface, and the same atoms of each slab alone, for up to three pairs of endings. The values are those of the pair with the highest work of separation less the cost of its two cuts, which is the potential's less what the bare slabs gain in DFT. Band edges are those of the unstrained bulk crystals in HSE06, plus any spin–orbit shift from r²SCAN in VASP, lined up by the atoms' potentials in each slab's middle, and followed to the interface along any field there.", "check_against_measurements": {"summary": "The valence offsets were compared with published measurements on 103 pairs, whatever face was measured, and the conduction offsets on 40, many of them derived from measured gaps. They were 0.91 and 0.93 eV off (root mean square). Half of the valence offsets were within 0.38 eV, but 19 missed by over 1 eV, and the worst by 3.9 eV. Sorted afterwards, those with a face that is said to be made neutral by a partly filled plane, or with a warning of a field, did no better than predicting no change, and those with a gap of over 6 eV were about 1.2 eV off. The work and the dipole are unchecked. About a fifth of the library was added after this comparison: most of its magnets, ordered alloys and semimetals, every crystal of over 24 atoms, and those with Pr, Nd or a noble gas.", "properties": {"valence offset": {"bar": "missed, with a mean error in a change of 0.92 eV, against a bar of 0.35 and 1.76 for predicting no change", "least_change_taken_as_resolved": "0.95 eV"}, "conduction offset": {"bar": "missed, with a mean error in a change of 0.70 eV, against a bar of 0.35 and 1.42 for predicting no change", "least_change_taken_as_resolved": "0.95 eV"}}}, "known_limit": "Our DFT code often warns that a k-mesh, which is shifted off Γ, lacks the crystal's symmetry. For 107 bulk crystals with that warning, the HSE06 gaps were within 0.1 eV of VASP's. Its effect on the slabs is untested.", "warnings": ["Spin–orbit coupling may close or invert TlInTe₂'s gap, which these edges don't allow for, so they may be out by a few tenths of an eV.", "Nothing tests how far the two crystals would react in time, or whether this interface could be grown. Other faces, endings or oxygen contents can give very different values."], "caution": "Some of these results are doubtful; see the notes after them.", "substrate": {"formula": "BaAu2O4", "space_group": "I4_1/a", "lattice_lengths_A": [6.426, 6.426, 10.284], "face": "(101)", "cells_in_the_ending": 2, "outer_planes_before_relaxing": "Au, Ba₂O₂ at 0.8 Å, O₂ at 1.0 Å, O₂ at 1.7 Å", "on_the_relaxed_bare_face": "each element's outermost atom lies at a depth of 0.0 Å for Au, 0.1 Å for O and 0.3 Å for Ba", "hse06_gap_eV": 3.01, "r2scan_rvv10_gap_without_spin_orbit_coupling_eV": 1.83, "spin_orbit_coupling_included": true, "bare_ionisation_energy_eV": 5.7, "bare_electron_affinity_eV": 2.69}, "film": {"formula": "TlInTe2", "space_group": "I4/mcm", "lattice_lengths_A": [8.534, 8.534, 7.23], "face": "(211)", "cells_in_the_ending": 1, "outer_planes_before_relaxing": "TlInTe, Te₂ at 0.8 Å, TlInTe at 1.6 Å", "on_the_relaxed_bare_face": "each element's outermost atom lies at a depth of 0.0 Å for Tl, 0.0 Å for Te and 0.6 Å for In", "note": "The lattice lengths are the unstrained crystal's, and the bare levels the strained film's.", "hse06_gap_eV": 0.91, "r2scan_rvv10_gap_without_spin_orbit_coupling_eV": 0.71, "spin_orbit_coupling_included": true, "bare_ionisation_energy_eV": 4.94, "bare_electron_affinity_eV": 4.03}, "fit": "1 cell of TlInTe₂(211) on 2 of BaAu₂O₄(101), with [1-1-1] along [1-1-1], in 77.9 Å² and 168 atoms; the film is strained by +3.6% and −3.6% in the plane and +0.3% along its normal", "values": {"valence_offset_eV": 1.28, "conduction_offset_eV": -0.81, "work_of_separation_J_per_m2": 1.52, "shortest_distance_across_A": 2.02, "interface_dipole_eV": 0.52, "alignment": "straddling (type I), with the lower conduction edge in TlInTe₂ and the higher valence edge in TlInTe₂"}, "standard_errors": {}, "definitions": {"valence_offset_eV": "The film's valence edge less the substrate's.", "conduction_offset_eV": "The film's conduction edge less the substrate's.", "work_of_separation_J_per_m2": "The energy to part the interface into two relaxed slabs, with the film still strained.", "shortest_distance_across_A": "The shortest distance between an atom of the substrate and one of the film.", "interface_dipole_eV": "How far joining raises the film's levels against the substrate's, from where a common vacuum level puts them."}, "search": ["the learned potential PET-MAD, with D3's dispersion, relaxed 32 placings of 2 pairs of endings, and has a work of separation of 1.39 J/m² for this one", "BaAu₂O₄(101) is made neutral by a partly filled outer plane, and ends, before relaxing and in 2 cells of its face, in Au, Ba₂O₂ at 0.8 Å, O₂ at 1.0 Å, O₂ at 1.7 Å", "TlInTe₂ ends, before relaxing and in one cell of its face, in TlInTe, Te₂ at 0.8 Å, TlInTe at 1.6 Å"], "other_endings": ["in the same DFT with BaAu₂O₄ ending in O, Au at 1.0 Å, Ba₂O₂ at 1.7 Å, O at 2.0 Å, which ranks 0.50 J/m² behind: valence offset +1.76 eV, conduction offset −0.33 eV, dipole +0.70 eV and work of separation 0.96 J/m², with a bare ionisation energy of 6.01 eV for BaAu₂O₄ and In–O nearest across (its joined cell's furthest atom, of Tl, moved 1.30 Å; less sure, for states deep in a bare slab's gap and a rearranged joined cell)"], "bonding": "shortest distance across 2.02 Å (In–O, the film's atom first); contacts within 1.17 times their covalent radii and 0.7 Å of both atoms' shortest: In–O 2.6 per nm² at 2.02–2.08 Å, Te–Au 2.6 per nm² at 2.62–2.65 Å, Te–Ba 2.6 per nm² at 3.68–3.86 Å, Tl–Ba 1.3 per nm² at 4.08 Å", "structure": {"cell_A": [[3.213, 6.063, 0.0], [-9.639, 6.063, 0.0], [0.0, 0.0, 57.6]], "symbols": "Au Ba Ba O O O O O O O O Au Au Au Au Au Au O O O O O O O O Ba Ba Au Au Ba Ba O O O O O O O O Au Au Au Au Au Au O O O O O O O O Ba Ba Au Au Ba Ba O O O O O O O O Au Au Au Au Au Au O O O O O O O O Ba Ba Au Au Ba Ba O O O O O O O O Au Au Au Au Au Au O O O O O O O O Ba Ba Au Tl In Te Te Te Te Tl In Tl In Te Te Te Te Tl In Tl In Te Te Te Te Tl In Tl In Te Te Te Te Tl In Tl In Te Te Te Te Tl In Tl In Te Te Te Te Tl In Tl In Te Te Te Te Tl In", "substrate_atoms": 112, "positions_from_the_learned_potential_A": [[0.21, 5.86, 6.66], [-3.38, 8.54, 6.88], [0.02, 2.48, 6.9], [-7.4, 4.94, 7.09], [-1.54, 4.97, 6.75], [2.04, 6.36, 7.25], [-4.76, 6.39, 7.36], [-4.36, 3.56, 7.88], [-7.39, 9.65, 7.91], [-1.85, 7.18, 8.68], [-8.14, 7.19, 8.72], [-8.04, 5.19, 8.88], [-3.33, 2.14, 8.83], [-4.84, 5.23, 8.9], [-1.8, 5.16, 8.74], [-6.43, 8.21, 8.9], [1.75, 5.25, 8.93], [-1.61, 3.18, 8.89], [-4.73, 9.26, 9.09], [-5.49, 6.8, 9.96], [0.93, 6.82, 9.9], [-4.93, 4.16, 10.63], [1.49, 4.21, 10.63], [-2.21, 5.36, 10.73], [-5.5, 11.51, 10.8], [-3.2, 7.95, 10.91], [-0.01, 1.93, 10.89], [-3.21, 3.85, 11.59], [-6.43, 9.94, 11.62], [-6.43, 5.79, 12.29], [-0.0, 5.79, 12.29], [-7.37, 8.36, 12.45], [-0.95, 8.36, 12.45], [-1.49, 3.52, 12.59], [-4.71, 9.58, 12.59], [-4.16, 6.99, 13.3], [-0.95, 0.93, 13.3], [-4.93, 4.52, 14.2], [1.49, 4.52, 14.2], [-8.03, 8.59, 14.33], [-3.21, 5.56, 14.33], [-4.82, 8.59, 14.33], [-1.61, 8.59, 14.33], [-6.43, 11.62, 14.33], [-1.61, 2.52, 14.33], [-1.49, 6.59, 14.46], [-7.92, 6.59, 14.46], [-5.48, 10.18, 15.36], [-2.27, 4.12, 15.36], [-4.93, 7.59, 16.07], [-1.72, 1.53, 16.07], [-2.27, 8.82, 16.22], [0.95, 2.75, 16.22], [-6.43, 5.32, 16.37], [0.0, 5.32, 16.37], [-3.21, 7.26, 17.06], [-0.0, 1.19, 17.06], [-6.43, 9.2, 17.74], [-3.21, 3.14, 17.74], [2.27, 5.7, 17.9], [-4.16, 5.7, 17.9], [-1.49, 6.92, 18.04], [-7.92, 6.92, 18.04], [-4.16, 10.4, 18.75], [-0.95, 4.33, 18.75], [-4.93, 7.93, 19.65], [-1.72, 1.86, 19.65], [1.61, 5.93, 19.78], [-3.21, 8.96, 19.78], [-8.03, 5.93, 19.78], [-4.82, 5.93, 19.78], [-0.0, 2.9, 19.78], [-1.61, 5.93, 19.78], [-4.71, 3.93, 19.91], [1.72, 3.93, 19.91], [-8.69, 7.52, 20.81], [-2.27, 7.52, 20.81], [-4.93, 11.0, 21.52], [-1.72, 4.93, 21.52], [-5.48, 6.16, 21.67], [0.95, 6.16, 21.67], [-6.43, 8.72, 21.82], [-3.21, 2.66, 21.82], [-6.42, 4.59, 22.5], [-0.01, 4.61, 22.52], [-0.01, 0.49, 23.15], [-3.21, 6.54, 23.17], [-0.97, 3.06, 23.37], [-4.15, 9.09, 23.34], [-4.7, 4.27, 23.49], [1.71, 4.27, 23.52], [-7.41, 7.75, 24.23], [-0.95, 7.73, 24.2], [-8.1, 5.28, 25.04], [-1.72, 5.28, 25.16], [-1.59, 3.27, 25.28], [-6.4, 6.32, 25.22], [1.56, 3.27, 25.25], [-4.76, 9.36, 25.23], [0.0, 6.32, 25.25], [-4.8, 3.28, 25.24], [-4.7, 7.37, 25.44], [-1.49, 1.27, 25.38], [0.99, 4.9, 26.27], [-5.39, 4.91, 26.23], [-8.25, 8.34, 27.0], [-1.7, 8.28, 26.93], [-5.33, 9.63, 27.12], [-2.12, 3.48, 27.21], [-9.56, 6.02, 27.14], [-3.23, 6.06, 27.18], [-3.4, 2.23, 28.29], [-1.1, 4.57, 50.94], [-5.91, 8.08, 50.29], [-4.12, 10.11, 50.89], [0.17, 7.94, 50.43], [1.04, 1.99, 50.42], [-4.16, 5.99, 49.68], [2.23, 5.31, 49.42], [-2.49, 8.27, 49.53], [-7.4, 5.61, 47.81], [-2.56, 2.62, 47.73], [-0.9, 4.9, 47.52], [-6.23, 8.88, 47.07], [-1.99, 8.98, 46.82], [-0.91, 0.82, 46.33], [-4.08, 6.15, 46.11], [0.76, 3.08, 46.11], [-0.82, 6.57, 44.4], [-5.65, 9.62, 44.39], [-7.19, 5.82, 44.18], [-2.9, 3.77, 43.69], [1.33, 3.82, 43.43], [-4.02, 7.83, 42.94], [-0.76, 1.03, 42.72], [-5.56, 4.03, 42.73], [-7.14, 7.52, 41.02], [-2.33, 4.5, 41.01], [-0.66, 6.77, 40.79], [-6.0, 10.79, 40.31], [-4.99, 4.77, 40.05], [-0.7, 2.72, 39.56], [-3.87, 8.04, 39.34], [0.97, 4.98, 39.34], [-0.6, 8.46, 37.63], [-8.65, 5.45, 37.62], [-6.98, 7.72, 37.41], [-2.68, 5.67, 36.92], [1.54, 5.72, 36.66], [-3.8, 9.73, 36.17], [-0.55, 2.93, 35.96], [-5.34, 5.93, 35.96], [-6.92, 9.41, 34.25], [-2.12, 6.4, 34.24], [-3.68, 2.61, 34.04], [-9.16, 6.58, 33.4], [-4.79, 6.63, 33.26], [-0.52, 4.51, 32.9], [-3.55, 9.64, 32.09], [0.96, 6.83, 32.44], [-3.32, 4.43, 31.0], [-8.0, 7.31, 30.99], [-6.83, 9.78, 30.52], [-1.88, 7.38, 30.1], [-1.39, 1.68, 29.96], [-6.59, 5.7, 29.16], [-0.05, 4.38, 28.53], [-6.48, 8.29, 28.09]], "relaxed_positions_A": [[0.21, 5.86, 6.66], [-3.38, 8.54, 6.88], [0.02, 2.48, 6.9], [-7.4, 4.94, 7.09], [-1.54, 4.97, 6.75], [2.04, 6.36, 7.25], [-4.76, 6.39, 7.36], [-4.36, 3.56, 7.88], [-7.39, 9.65, 7.91], [-1.85, 7.18, 8.68], [-8.14, 7.19, 8.72], [-8.04, 5.19, 8.88], [-3.33, 2.14, 8.83], [-4.84, 5.23, 8.9], [-1.8, 5.16, 8.74], [-6.43, 8.21, 8.9], [1.75, 5.25, 8.93], [-1.61, 3.18, 8.89], [-4.73, 9.26, 9.09], [-5.49, 6.8, 9.96], [0.93, 6.82, 9.9], [-4.93, 4.16, 10.63], [1.49, 4.21, 10.63], [-2.21, 5.36, 10.73], [-5.5, 11.51, 10.8], [-3.2, 7.95, 10.91], [-0.01, 1.93, 10.89], [-3.21, 3.85, 11.59], [-6.43, 9.94, 11.62], [-6.43, 5.79, 12.29], [0.0, 5.79, 12.29], [-7.37, 8.36, 12.45], [-0.95, 8.36, 12.45], [-1.49, 3.52, 12.59], [-4.71, 9.58, 12.59], [-4.16, 6.99, 13.3], [-0.95, 0.93, 13.3], [-4.93, 4.52, 14.2], [1.49, 4.52, 14.2], [-8.03, 8.59, 14.33], [-3.21, 5.56, 14.33], [-4.82, 8.59, 14.33], [-1.61, 8.59, 14.33], [-6.43, 11.62, 14.33], [-1.61, 2.52, 14.33], [-1.49, 6.59, 14.46], [-7.92, 6.59, 14.46], [-5.48, 10.18, 15.36], [-2.27, 4.12, 15.36], [-4.93, 7.59, 16.07], [-1.72, 1.53, 16.07], [-2.27, 8.82, 16.22], [0.95, 2.75, 16.22], [-6.43, 5.32, 16.37], [0.0, 5.32, 16.37], [-3.21, 7.26, 17.06], [0.0, 1.19, 17.06], [-6.43, 9.2, 17.74], [-3.21, 3.14, 17.74], [2.27, 5.7, 17.9], [-4.16, 5.7, 17.9], [-1.49, 6.92, 18.04], [-7.92, 6.92, 18.04], [-4.16, 10.4, 18.75], [-0.95, 4.33, 18.75], [-4.93, 7.93, 19.65], [-1.72, 1.86, 19.65], [1.61, 5.93, 19.78], [-3.21, 8.96, 19.78], [-8.03, 5.93, 19.78], [-4.82, 5.93, 19.78], [0.0, 2.9, 19.78], [-1.61, 5.93, 19.78], [-4.71, 3.93, 19.91], [1.72, 3.93, 19.91], [-8.69, 7.52, 20.81], [-2.27, 7.52, 20.81], [-4.93, 11.0, 21.52], [-1.72, 4.93, 21.52], [-5.48, 6.16, 21.67], [0.95, 6.16, 21.67], [-6.43, 8.72, 21.82], [-3.21, 2.66, 21.82], [-6.42, 4.6, 22.49], [-0.01, 4.61, 22.52], [-0.02, 0.49, 23.14], [-3.22, 6.54, 23.16], [-0.97, 3.07, 23.37], [-4.15, 9.1, 23.33], [-4.7, 4.28, 23.48], [1.71, 4.27, 23.51], [-7.42, 7.75, 24.22], [-0.97, 7.74, 24.2], [-8.11, 5.28, 25.02], [-1.72, 5.28, 25.13], [-1.61, 3.28, 25.27], [-6.42, 6.33, 25.21], [1.56, 3.27, 25.24], [-4.78, 9.36, 25.22], [-0.01, 6.33, 25.24], [-4.82, 3.29, 25.22], [-4.72, 7.38, 25.43], [-1.51, 1.29, 25.38], [0.99, 4.91, 26.25], [-5.41, 4.92, 26.21], [-8.27, 8.35, 27.0], [-1.78, 8.3, 26.9], [-5.37, 9.62, 27.1], [-2.16, 3.48, 27.19], [-9.56, 6.03, 27.11], [-3.22, 6.08, 27.14], [-3.47, 2.23, 28.26], [-1.05, 4.6, 50.86], [-5.85, 8.11, 50.21], [-4.06, 10.14, 50.8], [0.22, 7.96, 50.35], [1.1, 2.02, 50.34], [-4.1, 6.02, 49.6], [2.28, 5.34, 49.34], [-2.44, 8.3, 49.45], [-7.35, 5.64, 47.72], [-2.5, 2.64, 47.65], [-0.84, 4.93, 47.44], [-6.17, 8.91, 46.99], [-1.94, 9.0, 46.74], [-0.86, 0.85, 46.25], [-4.03, 6.17, 46.03], [0.81, 3.11, 46.03], [-0.77, 6.59, 44.32], [-5.6, 9.65, 44.31], [-7.14, 5.85, 44.09], [-2.84, 3.8, 43.61], [1.38, 3.85, 43.35], [-3.96, 7.86, 42.86], [-0.71, 1.06, 42.64], [-5.51, 4.06, 42.65], [-7.08, 7.54, 40.94], [-2.28, 4.53, 40.93], [-0.61, 6.8, 40.71], [-5.95, 10.81, 40.23], [-4.94, 4.8, 39.96], [-0.64, 2.74, 39.48], [-3.81, 8.07, 39.26], [1.03, 5.0, 39.26], [-0.55, 8.49, 37.55], [-8.6, 5.48, 37.54], [-6.93, 7.74, 37.33], [-2.63, 5.7, 36.84], [1.59, 5.74, 36.58], [-3.75, 9.75, 36.09], [-0.49, 2.95, 35.88], [-5.29, 5.95, 35.88], [-6.87, 9.44, 34.17], [-2.06, 6.43, 34.16], [-3.66, 2.65, 33.96], [-9.09, 6.58, 33.42], [-4.79, 6.66, 33.17], [-0.45, 4.55, 32.81], [-3.53, 9.62, 32.09], [1.05, 6.88, 32.38], [-3.32, 4.43, 30.87], [-7.41, 7.13, 31.27], [-6.82, 9.73, 30.53], [-1.97, 7.46, 30.11], [-1.45, 1.68, 29.84], [-6.5, 5.62, 29.11], [-0.06, 4.35, 28.45], [-6.49, 8.26, 28.08]], "largest_force_eV_per_A": 0.027}, "notes_on_the_results": {"warnings": ["The slab of BaAu₂O₄ carries a field, by which its levels are put 0.31 eV lower at the interface than in its middle. The values are less sure for that.", "Alone, the slab of BaAu₂O₄ has states deep in its gap, as a face that isn't fully reconstructed does. Its bare levels, the dipole and the work may therefore be far from a real surface's, and so may the line-up where the crystals hardly bond.", "The joined cell has next to no gap in r²SCAN, so the offsets depend on how the states there are filled.", "The joined cell has rearranged, moving an atom of In in TlInTe₂ by 1.8 Å, and another search could end elsewhere.", "The crystals have begun to react or mix, and the values include that. These atoms have lost at least half of their shortest bonds to their own crystal, and are bonded to the other: 2 Te of TlInTe₂ (from In to Au)."]}, "run_times": ["structure search with the learned potential PET-MAD and D3 (168 atoms): 457 s on 16 vCPUs (AMD EPYC).", "r²SCAN+rVV10 potentials and edges of a bulk crystal in our DFT code, 2 runs (8 to 14 atoms): 7 to 8 s each on 16 vCPUs (AMD EPYC, Intel Xeon).", "HSE06 band edges of a bulk crystal in our DFT code, 2 runs (8 to 14 atoms): 12 to 18 s each on 16 vCPUs (AMD EPYC, Intel Xeon).", "r²SCAN+rVV10 relaxation of a slab in our DFT code, 5 runs (56 to 168 atoms): 76 to 612 s each on 16 vCPUs (AMD EPYC, Intel Xeon).", "r²SCAN+rVV10 single point of a slab in our DFT code, 5 runs (56 to 168 atoms): 40 to 337 s each on 16 vCPUs (AMD EPYC, Intel Xeon)."]}